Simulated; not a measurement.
{"reaction": "Co(CH2CHCH2)(CO)2 + NH3 → CoH(CH2CHCH2)(NH2)(CO)2", "what": "Oxidative addition in the gas: the metal inserts into the N–H bond of NH3.", "abbreviations": {"CH2CHCH2": "allyl"}, "about": "One reaction of two uncharged molecules in the gas. The first is a precursor for atomic layer or chemical vapour deposition, a fragment of one or the product of its earlier exchanges, and the other a co-reactant, etchant, by-product or radical that it may meet. Such reactions run where doses overlap, and are only analogues of those on a surface. The reaction was listed by rule, so the same pair may react faster in another way, and its molecules may never have been made. Each is taken as a monomer, though some, such as BH3 and many of Al's, dimerise. Formulas show which atoms are joined, and no multiple bonds.", "method": {"program": "PySCF 2.15.1, in Gaussian basis sets with density fitting. Elements beyond Kr have scalar-relativistic core potentials, and lighter ones no relativity.", "search": "The learned potential OrbMol-v2 searched each molecule's shapes, conformers and spins. It sought the path from random guesses with the bonds half made, and by drawing the free molecules together, and followed each saddle down on both sides. Isomers of one complex are taken to interconvert freely.", "structures": "The lowest few forms of each molecule and the lowest path's saddles were relaxed in ωB97X-D3(BJ), in def2-TZVP with def2-SVP on C and H. So were that path's intermediates, and the reactants' complex and the deepest one where the potential binds them by over 34 kJ/mol, in one whole spin. That functional also gave the harmonic vibrations (by finite differences), the dipoles, the Mayer bond orders and the Hirshfeld charges, whose free atoms are spherical, spin-restricted Hartree–Fock ones.", "energies": "Single points on those structures in def2-TZVPD, with no counterpoise correction. ωB97M-V is the main method, and each molecule has the spin that is lowest in it. Open shells are unrestricted, and so is a singlet saddle, pair's complex or molecule with a partly filled d shell, where ωB97X-D3(BJ) finds that lower. Those states were tested for stability only in that functional, from which the others start. The d⁰ molecules of Cr, Ru and Os were tested too, unless a doubt says otherwise, but are taken as open shells only where all four functionals prefer that by 8 kJ/mol or more, since exact exchange favours it. Other singlet molecules are restricted and untested. r²SCAN has no exact exchange, and usually puts barriers too low. Spin–orbit coupling is left out, but for the levels of free O, OH and halogen atoms, which are from separate first-order PBE0 runs in our DFT code.", "CCSD(T)": "On restricted Hartree–Fock orbitals with a frozen core, in def2-TZVPP, plus MP2's change on going to def2-QZVPP. It isn't extrapolated to a complete basis. Transition metals' outer s and p shells, and the d shells of Ga to Br and In to I, are correlated in these valence bases with no counterpoise correction, which overbinds their saddles and complexes (by up to 26 kJ/mol, or 39%, in a few tests in MP2).", "thermal_terms": "Ideal gases at 1 bar, of rigid rotors with unscaled harmonic vibrations, each in one conformer. The entropy of modes under about 100 cm⁻¹ is damped by Grimme's formula. All the methods share these terms.", "rates": "Transition-state theory from the free reactants over each saddle, with Eckart's tunnelling. That is in series with their meeting, as hard spheres 5 Å across, and with the products' parting, by detailed balance with such a meeting (or for a single product, with its falling apart at kT/h). They're forward rates, in the limit of high pressure, with any complex in a steady state. An error of 10 kJ/mol changes one eightfold at 300 °C. The shared entropies' error can be tenfold too, and isn't in the spread."}, "known_errors": ["Against measurements on small molecules, ωB97M-V missed three of our five marks. Its reaction enthalpies are off by 7 kJ/mol on average (8%) in 27 cases with no transition metal, which passed, and by 20 (24%) in 14 with one, which missed. Its 16 rates of abstraction are off threefold on average, which passed. Its 12 other rates are off twentyfold, and their changes between like cases by 106%, which missed. The worst are its only two of transition metals: Ti(NMe2)4 with NH3 is ten million times too slow, for no known reason, and Fe(CO)4 with H2, which changes spin, 20,000 times too fast. Its 20 activation energies are off by 7 kJ/mol (42%), which missed. In that order CCSD(T), which lacks that Ti case, is off by 6%, 16%, elevenfold, eightfold and 21%. Four more cases have no calculated rate. Nearly all the rates are of silanes and germanes, and none is of Mo, W, Ru, Rh or Ir, nor of an exchange between centres, a silylation, an addition to an oxo or a transfer of O.", "In 47 random cases with a rate, most of them small, a separate search from other random starts gave one over ten times higher in 1 (2%), by 300,000 times, and over ten times lower in 2.", "DFT refines only the potential's lowest saddle for a stage, unless that fails. "], "molecules": {"Co(CH2CHCH2)(CO)2": {"spin": "singlet", "charges_e": ["Co -0.01"], "dipole_D": 2.02, "symmetry_number": 1}, "NH3": {"spin": "singlet", "reacting_bonds": ["N–H 1.01 Å, order 1.00"], "charges_e": ["N -0.33"], "dipole_D": 1.7, "symmetry_number": 3}, "CoH(CH2CHCH2)(NH2)(CO)2": {"search": "This form is from a further search, which made its ligands change places. It's 20 kJ/mol under the first search's in ωB97M-V, from which the path was sought.", "spin": "singlet", "reacting_bonds": ["Co–N 2.00 Å, order 0.78", "Co–H 1.48 Å, order 0.74"], "charges_e": ["Co +0.05"], "dipole_D": 1.68, "symmetry_number": 1}}, "the_parted_bond_in_the_product": "N–H 3.48 Å, order 0.06", "reaction_enthalpy_at_298_K_kJ_mol": {"ωB97M-V": 94.6, "PW6B95-D3(BJ)": 108.8, "PBE0-D3(BJ)": 104.8, "r²SCAN-D4": 82.4, "CCSD(T)": 84.6, "range": "26.4 kJ/mol, 28% of their mean size", "signs": "agree"}, "of_which_zero_point_kJ_mol": 3.3, "reaction_entropy_at_298_K_J_mol_K": -150.2, "ωB97M-V_reaction_free_energy_at_1_bar_kJ_mol": {"100 °C": 150.8, "200 °C": 166.0, "300 °C": 180.9, "400 °C": 195.6}, "paths": [{"whole_spin": "singlet", "tries": 240, "path": "The lowest found. A lower one may exist.", "stages": [{"saddle_between": "the reactants' complex and the product, by descents on the potential, whose saddle is like this one", "imaginary_mode_cm-1": "876i", "enthalpy_over_the_free_reactants_at_298_K_kJ_mol": {"ωB97M-V": 141.3, "PW6B95-D3(BJ)": 155.8, "PBE0-D3(BJ)": 149.4, "r²SCAN-D4": 125.5, "CCSD(T)": 123.9, "range": "31.9 kJ/mol, 23% of their mean size", "signs": "agree"}, "of_which_zero_point_kJ_mol": -1.7, "entropy_at_298_K_J_mol_K": -150.1, "parting": ["N–H 1.66 Å, order 0.30"], "forming": ["Co–N 1.97 Å, order 0.72", "Co–H 1.45 Å, order 0.61"], "charge_on_the_first_reactants_atoms_e": 0.13, "structure_Å": "Co 0.00 0.00 0.00; C 1.80 0.81 0.61; H 2.55 0.56 -0.14; H 1.81 1.85 0.95; C 1.33 -0.19 1.49; H 0.94 0.08 2.48; C 1.10 -1.48 0.96; H 0.61 -2.23 1.58; H 1.79 -1.88 0.21; C -1.48 -0.99 0.04; O -2.42 -1.63 0.10; C 0.62 -0.27 -1.77; O 0.92 -0.30 -2.86; N -0.82 1.73 -0.44; H -1.82 1.82 -0.28; H -0.73 0.82 0.95; H -0.40 2.52 0.03"}], "lowest_complexes_found": [{"what": "the reactants' complex", "enthalpy_over_the_free_reactants_at_298_K_kJ_mol": {"ωB97M-V": -35.0, "PW6B95-D3(BJ)": -27.6, "PBE0-D3(BJ)": -36.5, "r²SCAN-D4": -53.7, "range": "26.1 kJ/mol, 68% of their mean size", "signs": "agree"}, "entropy_at_298_K_J_mol_K": -140.2, "parting": ["N–H 1.01 Å, order 0.98"], "forming": ["Co–N 2.15 Å, order 0.27", "Co–H 2.68 Å, order 0.00"], "charge_on_the_first_reactants_atoms_e": -0.22}]}], "rates": {"°C": [100, 200, 300, 400], "log10_rate_constant_cm3_per_molecule_and_s": {"ωB97M-V": [-33.8, -29.5, -26.7, -24.6], "PW6B95-D3(BJ)": [-35.8, -31.1, -28.0, -25.8], "PBE0-D3(BJ)": [-34.9, -30.4, -27.4, -25.3], "r²SCAN-D4": [-31.6, -27.8, -25.2, -23.4], "CCSD(T)": [-31.4, -27.6, -25.1, -23.3], "range": [4.4, 3.5, 2.9, 2.5]}, "ωB97M-V_log10_chance_per_collision": [-24.6, -20.3, -17.5, -15.5], "ωB97M-V_limited_at_300_°C_by": "a saddle", "ωB97M-V_tunnelling_factor_at_the_highest_saddle": [1.7, 1.4, 1.2, 1.2]}, "doubts": ["A single product has to lose its energy in collisions, so at a reactor's low pressure the rate can be far lower, or the product may fall apart in another way.", "Some of these results are doubtful; see the notes after them."], "notes_on_the_results": {"doubts": ["CCSD(T) is unsure for Co(CH2CHCH2)(CO)2, whose T1 diagnostic is 0.052.", "CCSD(T) is unsure for CoH(CH2CHCH2)(NH2)(CO)2, whose T1 diagnostic is 0.051.", "In ωB97X-D3(BJ) CoH(CH2CHCH2)(NH2)(CO)2 has a singlet form at least 83 kJ/mol lower, in which a new C–H bond has formed and a ligand has left the Co, so it may not last.", "CCSD(T) is unsure for the singlet saddle, whose T1 diagnostic is 0.052.", "The product's values are for its lowest isomer, whose new ligands are 176° apart. The path may end in a higher isomer that has them side by side, and no way between the two was sought."]}, "run_times": ["search over shapes, conformers and spins, with the learned potential OrbMol-v2, 3 runs (4 to 17 atoms): 12 to 84 s each on 4 vCPUs (AMD EPYC, Intel Xeon).", "ωB97X-D3(BJ) relaxations and vibrations, and single points in four functionals, in PySCF (13 atoms): 1,079 s on 8 vCPUs (AMD EPYC).", "ωB97X-D3(BJ) relaxations and vibrations, and single points in four functionals, in PySCF (4 atoms): 16 s on 4 vCPUs (AMD EPYC).", "ωB97X-D3(BJ) relaxations and vibrations, and single points in four functionals, in PySCF, 2 runs (17 atoms): 1,552 to 2,246 s each on 16 vCPUs (AMD EPYC, Intel Xeon).", "search for a reaction's path, with the learned potential OrbMol-v2, 3 runs (17 atoms): 343 to 703 s each on 16 vCPUs (AMD EPYC, Intel Xeon).", "ωB97X-D3(BJ) saddle search and vibrations, and single points in four functionals, in PySCF (17 atoms): 1,176 s on 8 vCPUs (AMD EPYC).", "ωB97X-D3(BJ) relaxation of a complex, its vibrations, and single points in four functionals, in PySCF (17 atoms): 1,618 s on 8 vCPUs (AMD EPYC).", "CCSD(T) in a triple-zeta basis, and MP2 in that and a quadruple-zeta one, in PySCF, 2 runs (17 atoms): 4,725 to 5,973 s each on 32 vCPUs (AMD EPYC).", "CCSD(T) in a triple-zeta basis, and MP2 in that and a quadruple-zeta one, in PySCF (13 atoms): 3,425 s on 16 vCPUs (AMD EPYC).", "CCSD(T) in a triple-zeta basis, and MP2 in that and a quadruple-zeta one, in PySCF (4 atoms): 8 s on 4 vCPUs (AMD EPYC).", "search for forms with the ligands in other places, with the learned potential OrbMol-v2 (17 atoms): 50 s on 4 vCPUs (Intel Xeon)."]}